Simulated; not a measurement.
{"material": "amorphous Si₅₉Al₄₁ oxynitride with 22% N", "family": "silicate, aluminate and oxynitride glasses", "design": {"Al": 41, "Mg": 0, "Sr": 0, "La": 0, "Y": 0, "Sc": 0, "Ta": 0, "Ti": 0, "nitrogen": 22}, "nominal_atomic_percent": {"Si": 22.54, "Al": 15.67, "O": 48.2, "N": 13.59}, "method": "One small cell of this glass, which a learned potential quenched from the melt. r²SCAN in the DFT code relaxed the atoms without spin, in a cell whose volume the potential had set, and HSE06 was run on the result. A gap lies between a cell's highest filled and lowest empty levels at Γ, so tail and defect states count. The formation energy is from the elements' crystals and O₂ and N₂ molecules, with no correction. The quench is many orders of magnitude faster than any real melt's, and the glass has no hydrogen or pores, so a deposited film may be denser or lighter. This composition may crystallise, unmix or lose nitrogen when it is really melted.", "check_against_measurements": "None of these values has been checked against measurements.", "atoms_in_the_cell": {"Al": 13, "N": 11, "O": 39, "Si": 18}, "shows_crystalline_order": false, "formation_energy_ev_per_atom": -2.499, "r2scan_gap_ev": 3.864, "hse06_gap_ev": 4.827, "relaxation": {"converged": true, "steps": 6, "energy_change_ev": -0.1, "largest_force_left_ev_per_angstrom": 0.042}, "structure_from_the_learned_potential": {"cubic_cell_side_angstrom": 10.065, "positions_angstrom": {"Al": [[5.531, 5.666, 4.544], [8.126, 5.889, 8.536], [0.322, 4.28, 7.541], [1.119, 0.714, 4.618], [9.086, 7.407, 1.302], [8.949, 4.857, 2.564], [6.412, 8.15, 3.173], [6.38, 0.554, 3.628], [8.662, 1.285, 8.702], [2.483, 3.198, 9.478], [4.468, 2.225, 1.469], [2.713, 5.72, 9.365], [3.498, 4.206, 6.786]], "N": [[5.483, 3.519, 0.717], [3.612, 3.113, 5.301], [7.67, 1.17, 0.2], [4.762, 0.741, 0.5], [2.774, 5.952, 1.218], [0.092, 1.509, 1.4], [0.147, 0.301, 8.913], [6.855, 4.811, 9.223], [3.844, 4.286, 8.679], [9.017, 5.389, 7.043], [1.288, 2.419, 3.82]], "O": [[4.18, 8.223, 1.07], [8.194, 7.748, 2.866], [5.657, 2.767, 7.728], [5.287, 7.576, 7.452], [0.646, 4.066, 1.873], [5.301, 0.168, 7.104], [2.798, 6.649, 7.9], [7.445, 5.589, 1.855], [8.286, 3.479, 1.404], [2.354, 1.887, 8.403], [9.875, 2.608, 7.989], [1.649, 4.181, 6.282], [2.657, 2.686, 1.205], [2.159, 9.985, 0.733], [7.707, 1.533, 2.966], [6.505, 9.487, 1.965], [9.028, 4.867, 4.298], [1.02, 0.93, 6.313], [6.976, 6.275, 5.229], [6.05, 1.737, 5.258], [7.712, 1.134, 7.286], [5.717, 4.083, 3.954], [3.365, 8.161, 5.772], [4.293, 5.679, 5.954], [1.333, 4.557, 9.072], [2.157, 4.978, 3.722], [9.883, 8.887, 1.111], [4.911, 1.766, 3.12], [6.352, 9.082, 9.31], [5.178, 6.698, 3.013], [9.254, 7.415, 5.226], [8.767, 6.786, 9.805], [9.966, 9.681, 4.051], [2.872, 7.714, 3.291], [5.055, 9.167, 3.944], [3.703, 9.135, 8.79], [2.671, 0.119, 4.199], [0.116, 6.284, 2.229], [7.346, 9.279, 4.479]], "Si": [[1.213, 2.531, 2.141], [6.364, 0.11, 0.485], [8.574, 5.924, 5.464], [1.525, 5.434, 2.271], [4.989, 2.752, 4.439], [2.082, 3.624, 4.702], [8.443, 1.803, 1.58], [6.22, 1.46, 6.895], [0.962, 1.31, 7.834], [3.759, 7.075, 2.101], [3.879, 7.065, 6.803], [5.48, 3.812, 9.042], [5.205, 9.031, 8.164], [0.543, 0.066, 0.48], [6.941, 4.41, 0.847], [3.635, 9.565, 0.29], [8.824, 8.599, 4.204], [3.494, 8.86, 4.311]]}}, "structure_relaxed_by_dft": {"cubic_cell_side_angstrom": 10.065, "positions_angstrom": {"Al": [[5.519, 5.675, 4.547], [8.143, 5.882, 8.558], [0.288, 4.276, 7.511], [1.108, 0.702, 4.607], [9.119, 7.411, 1.302], [8.93, 4.872, 2.579], [6.431, 8.15, 3.187], [6.404, 0.556, 3.65], [8.659, 1.264, 8.693], [2.474, 3.179, 9.459], [4.474, 2.208, 1.474], [2.693, 5.719, 9.368], [3.481, 4.189, 6.801]], "N": [[5.498, 3.499, 0.729], [3.604, 3.105, 5.317], [7.676, 1.167, 0.202], [4.765, 0.734, 0.492], [2.775, 5.961, 1.223], [0.097, 1.503, 1.388], [0.148, 0.284, 8.89], [6.86, 4.814, 9.234], [3.841, 4.282, 8.696], [8.982, 5.397, 7.035], [1.292, 2.412, 3.808]], "O": [[4.194, 8.21, 1.045], [8.209, 7.764, 2.846], [5.672, 2.768, 7.758], [5.283, 7.589, 7.453], [0.664, 4.069, 1.857], [5.29, 0.184, 7.12], [2.793, 6.659, 7.921], [7.429, 5.588, 1.861], [8.292, 3.478, 1.423], [2.347, 1.891, 8.369], [9.865, 2.609, 7.984], [1.636, 4.177, 6.27], [2.663, 2.668, 1.182], [2.156, 9.967, 0.727], [7.723, 1.526, 2.973], [6.513, 9.485, 1.968], [9.007, 4.878, 4.305], [0.979, 0.937, 6.295], [6.962, 6.317, 5.201], [6.051, 1.755, 5.276], [7.712, 1.132, 7.274], [5.708, 4.088, 3.978], [3.349, 8.148, 5.771], [4.297, 5.676, 5.986], [1.325, 4.546, 9.057], [2.16, 4.973, 3.729], [9.881, 8.903, 1.116], [4.916, 1.773, 3.137], [6.365, 9.081, 9.307], [5.176, 6.708, 3.018], [9.264, 7.43, 5.218], [8.849, 6.744, 9.812], [9.973, 9.679, 3.999], [2.859, 7.745, 3.273], [5.046, 9.163, 3.941], [3.704, 9.121, 8.788], [2.683, 0.135, 4.225], [0.124, 6.28, 2.246], [7.355, 9.272, 4.471]], "Si": [[1.209, 2.526, 2.132], [6.371, 0.104, 0.486], [8.563, 5.951, 5.457], [1.526, 5.432, 2.28], [4.986, 2.755, 4.453], [2.083, 3.613, 4.706], [8.447, 1.8, 1.582], [6.224, 1.475, 6.913], [0.947, 1.31, 7.816], [3.759, 7.093, 2.106], [3.875, 7.07, 6.816], [5.478, 3.807, 9.063], [5.206, 9.041, 8.169], [0.544, 0.057, 0.453], [6.946, 4.408, 0.855], [3.632, 9.565, 0.28], [8.838, 8.606, 4.186], [3.484, 8.868, 4.318]]}}, "run_times": ["a learned potential's quench at 7 K/ps in LAMMPS, 4 melts to a run, 4 runs (398 to 403 atoms): 2,963 to 3,279 s each on 4 vCPUs (Intel Xeon).", "a learned potential's quench of 6 small cells in LAMMPS (81 atoms): 175 s on 4 vCPUs (Intel Xeon).", "r²SCAN relaxation, 6 runs (79 to 81 atoms): 22 to 72 s each on 16 vCPUs (AMD EPYC, Intel Xeon).", "r²SCAN single point, 6 runs (79 to 81 atoms): 5 to 12 s each on 16 vCPUs (AMD EPYC, Intel Xeon).", "HSE06 single point, 6 runs (79 to 81 atoms): 13 to 32 s each on 16 vCPUs (Intel Xeon)."]}